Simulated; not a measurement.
{"material": "Cc Cu₂SiS₃(010) on R-3m GeSb₂Te₄(0001)", "family": "junctions of semiconductors and insulators", "design": {"substrate": "GeSb2Te4", "film": "Cu2SiS3", "fit": 1}, "method": "One abrupt interface between two stoichiometric slabs in vacuum, at 0 K, with the film strained to the substrate. Indices are on the axes of each space group's standard setting. Each crystal was relaxed beforehand in r²SCAN+rVV10 in VASP. The learned potential PET-MAD ranked its faces and endings, and with D3 chose the arrangement, and but for magnetic metals and some other magnets set the film's thinning and inner displacements and each slab's far face, which DFT holds as they are. r²SCAN+rVV10 in our DFT code (PAW, 480 eV, dipole correction) relaxed up to 6 Å on each side of the interface, and the same atoms of each slab alone, for up to three pairs of endings. The values are those of the pair with the highest work of separation less the cost of its two cuts, which is the potential's less what the bare slabs gain in DFT. Band edges are those of the unstrained bulk crystals in HSE06, plus any spin–orbit shift, lined up by the atoms' potentials in each slab's middle, and followed to the interface along any field there. The spin–orbit shifts of GeSb₂Te₄ are HSE06's own, on that build. They're how far the whole zone's edges move, against the mean potential, when the coupling is turned on. The spin–orbit shifts of Cu₂SiS₃ are from r²SCAN in VASP.", "check_against_measurements": {"summary": "The valence offsets were compared with published measurements on 103 pairs, whatever face was measured, and the conduction offsets on 40, many of them derived from measured gaps. They were 0.91 and 0.93 eV off (root mean square). Half of the valence offsets were within 0.38 eV, but 19 missed by over 1 eV, and the worst by 3.9 eV. Sorted afterwards, those with a face that is said to be made neutral by a partly filled plane, or with a warning of a field, did no better than predicting no change, and those with a gap of over 6 eV were about 1.2 eV off. The work and the dipole are unchecked. About a fifth of the library was added after this comparison: most of its magnets, ordered alloys and semimetals, every crystal of over 24 atoms, and those with Pr, Nd or a noble gas.", "properties": {"valence offset": {"bar": "missed, with a mean error in a change of 0.92 eV, against a bar of 0.35 and 1.76 for predicting no change", "least_change_taken_as_resolved": "0.95 eV"}, "conduction offset": {"bar": "missed, with a mean error in a change of 0.70 eV, against a bar of 0.35 and 1.42 for predicting no change", "least_change_taken_as_resolved": "0.95 eV"}}}, "known_limit": "Our DFT code often warns that a k-mesh, which is shifted off Γ, lacks the crystal's symmetry. For 107 bulk crystals with that warning, the HSE06 gaps were within 0.1 eV of VASP's. Its effect on the slabs is untested.", "warnings": ["GeSb₂Te₄ is a small ordered cell, which stands for a crystal whose mixed atoms are usually disordered. Its gap and band edges may differ from a random one's by a few tenths of an eV.", "Nothing tests how far the two crystals would react in time, or whether this interface could be grown. Other faces, endings or oxygen contents can give very different values."], "caution": "Some of these results are doubtful; see the notes after them.", "substrate": {"formula": "GeSb2Te4", "space_group": "R-3m", "lattice_lengths_A": [4.26, 4.26, 41.25], "face": "(0001)", "cells_in_the_ending": 1, "outer_planes_before_relaxing": "Te, Sb at 1.7 Å", "on_the_relaxed_bare_face": "each element's outermost atom lies at a depth of 0.0 Å for Te, 1.7 Å for Sb and 5.4 Å for Ge", "hse06_gap_eV": 0.12, "r2scan_rvv10_gap_without_spin_orbit_coupling_eV": 0.31, "spin_orbit_coupling_included": true, "bare_ionisation_energy_eV": 4.59, "bare_electron_affinity_eV": 4.46}, "film": {"formula": "Cu2SiS3", "space_group": "Cc", "lattice_lengths_A": [6.284, 11.067, 6.266], "face": "(010)", "cells_in_the_ending": 1, "outer_planes_before_relaxing": "CuSiS₂, Cu₂S₂ at 1.9 Å", "on_the_relaxed_bare_face": "each element's outermost atom lies at a depth of 0.0 Å for S, 0.9 Å for Cu and 0.9 Å for Si", "note": "The lattice lengths are the unstrained crystal's, and the bare levels the strained film's.", "hse06_gap_eV": 2.51, "r2scan_rvv10_gap_without_spin_orbit_coupling_eV": 1.66, "spin_orbit_coupling_included": true, "bare_ionisation_energy_eV": 6.07, "bare_electron_affinity_eV": 3.57}, "fit": "3 cells of Cu₂SiS₃(010) on 7 of GeSb₂Te₄(0001), with [101] along [10-10], in 110.0 Å² and 242 atoms; the film is strained by +0.4% and −2.3% in the plane and +1.0% along its normal", "values": {"valence_offset_eV": -0.8, "conduction_offset_eV": 1.58, "work_of_separation_J_per_m2": 0.25, "shortest_distance_across_A": 2.72, "interface_dipole_eV": 0.68, "alignment": "straddling (type I), with the lower conduction edge in GeSb₂Te₄ and the higher valence edge in GeSb₂Te₄"}, "standard_errors": {}, "definitions": {"valence_offset_eV": "The film's valence edge less the substrate's.", "conduction_offset_eV": "The film's conduction edge less the substrate's.", "work_of_separation_J_per_m2": "The energy to part the interface into two relaxed slabs, with the film still strained.", "shortest_distance_across_A": "The shortest distance between an atom of the substrate and one of the film.", "interface_dipole_eV": "How far joining raises the film's levels against the substrate's, from where a common vacuum level puts them."}, "search": ["the learned potential PET-MAD, with D3's dispersion, relaxed 32 placings, and has a work of separation of 0.26 J/m² for this one", "GeSb₂Te₄ ends, before relaxing and in one cell of its face, in Te, Sb at 1.7 Å", "Cu₂SiS₃ ends, before relaxing and in one cell of its face, in CuSiS₂, Cu₂S₂ at 1.9 Å"], "other_endings": [], "bonding": "shortest distance across 2.72 Å (Si–Te, the film's atom first); contacts within 1.17 times their covalent radii and 0.7 Å of both atoms' shortest: Si–Te 0.9 per nm² at 2.72 Å", "structure": {"cell_A": [[0.0, 7.378, 0.0], [-14.909, -3.689, 0.0], [0.0, 0.0, 61.44]], "symbols": "Te Sb Te Ge Te Sb Te Te Sb Te Ge Te Sb Te Te Sb Te Ge Te Sb Te Te Sb Te Ge Te Sb Te Te Sb Te Ge Te Sb Te Te Sb Te Ge Te Sb Te Te Sb Te Ge Te Sb Te Te Sb Te Ge Te Sb Te Te Sb Te Ge Te Sb Te Te Sb Te Ge Te Sb Te Te Sb Te Ge Te Sb Te Te Sb Te Ge Te Sb Te Te Sb Te Ge Te Sb Te Te Sb Te Ge Te Sb Te S S Si Cu S Cu Cu S Cu Si S S S S Si Cu S Cu Cu S Cu Si S S S S Si Cu S Cu Cu S Cu Si S S S S Si Cu S Cu Cu S Cu Si S S S S Si Cu S Cu Cu S Cu Si S S S S Si Cu S Cu Cu S Cu Si S S S S Si Cu S Cu Cu S Cu Si S S S S Si Cu S Cu Cu S Cu Si S S S S Si Cu S Cu Cu S Cu Si S S S S Si Cu S Cu Cu S Cu Si S S S S Si Cu S Cu Cu S Cu Si S S S S Si Cu S Cu Cu S Cu Si S S", "substrate_atoms": 98, "positions_from_the_learned_potential_A": [[-12.78, 2.46, 6.64], [-10.64, 1.23, 8.33], [-12.78, 0.0, 10.34], [-12.78, 2.46, 12.0], [-10.65, 1.23, 13.69], [-10.65, 3.69, 15.7], [-12.78, 2.46, 17.4], [-10.65, 1.23, 20.35], [-12.78, 0.0, 22.05], [-12.78, 2.46, 24.06], [-10.65, 1.23, 25.75], [-10.61, 3.67, 27.39], [-12.78, 2.43, 29.37], [-10.73, 1.25, 31.1], [-8.52, 2.46, 6.64], [-6.38, 1.23, 8.33], [-8.52, 0.0, 10.34], [-8.52, 2.46, 12.0], [-6.39, 1.23, 13.69], [-6.39, 3.69, 15.7], [-8.52, 2.46, 17.4], [-6.39, 1.23, 20.35], [-8.52, 0.0, 22.05], [-8.52, 2.46, 24.06], [-6.39, 1.23, 25.75], [-6.39, 3.73, 27.44], [-8.6, 2.5, 29.43], [-6.55, 1.23, 31.3], [-10.65, -1.23, 6.64], [-8.51, 4.92, 8.33], [-10.65, 3.69, 10.34], [-10.65, -1.23, 12.0], [-8.52, 4.92, 13.69], [-8.52, -0.0, 15.7], [-10.65, -1.23, 17.4], [-8.52, 4.92, 20.35], [-10.65, 3.69, 22.05], [-10.65, -1.23, 24.06], [-8.52, 4.92, 25.75], [-8.55, -0.03, 27.42], [-10.65, -1.27, 29.67], [-8.39, 4.91, 31.13], [-4.26, 2.46, 6.64], [-2.12, 1.23, 8.33], [-4.26, 0.0, 10.34], [-4.26, 2.46, 12.0], [-2.13, 1.23, 13.69], [-2.13, 3.69, 15.7], [-4.26, 2.46, 17.4], [-2.13, 1.23, 20.35], [-4.26, 0.0, 22.05], [-4.26, 2.46, 24.06], [-2.13, 1.23, 25.75], [-2.11, 3.6, 27.53], [-4.31, 2.45, 29.52], [-2.15, 1.22, 31.15], [-6.39, -1.23, 6.64], [-4.25, 4.92, 8.33], [-6.39, 3.69, 10.34], [-6.39, -1.23, 12.0], [-4.26, 4.92, 13.69], [-4.26, -0.0, 15.7], [-6.39, -1.23, 17.4], [-4.26, 4.92, 20.35], [-6.39, 3.69, 22.05], [-6.39, -1.23, 24.06], [-4.26, 4.92, 25.75], [-4.26, 0.01, 27.33], [-6.39, -1.26, 29.38], [-4.2, 4.92, 31.04], [-14.91, -1.23, 6.64], [-12.77, -2.46, 8.33], [-14.91, -3.69, 10.34], [-14.91, -1.23, 12.0], [-12.78, -2.46, 13.69], [-12.78, -0.0, 15.7], [-14.91, -1.23, 17.4], [-12.78, -2.46, 20.35], [-14.91, -3.69, 22.05], [-14.91, -1.23, 24.06], [-12.78, -2.46, 25.75], [-12.78, 0.09, 27.48], [-0.09, 2.47, 29.41], [-12.49, -2.45, 31.67], [-2.13, 6.15, 6.64], [-14.9, 1.23, 8.33], [-2.13, 3.69, 10.34], [-2.13, 6.15, 12.0], [-0.0, 4.92, 13.69], [-0.0, 7.38, 15.7], [-2.13, 6.15, 17.4], [-0.0, 4.92, 20.35], [-2.13, 3.69, 22.05], [-2.13, 6.15, 24.06], [-0.0, 4.92, 25.75], [-0.02, 7.37, 27.32], [-2.16, 6.24, 29.35], [-0.05, 4.94, 30.94], [-12.38, -2.36, 54.8], [-12.28, 1.12, 54.67], [-13.1, -0.63, 53.94], [-13.07, 3.07, 53.91], [-14.81, -0.55, 52.74], [-1.36, 5.02, 52.8], [-1.24, 1.24, 52.66], [-9.82, -0.61, 52.48], [-13.61, -0.62, 50.81], [-13.6, 3.21, 50.77], [-12.32, -2.51, 50.75], [-12.39, 1.35, 50.66], [-9.92, -0.51, 48.97], [-14.8, -0.66, 48.87], [-1.16, 1.37, 48.86], [-11.12, -2.47, 48.82], [-12.29, 1.23, 47.15], [-3.67, 3.07, 47.09], [-13.6, -0.62, 46.95], [-12.29, -2.46, 46.89], [-1.18, 1.22, 45.21], [-11.1, -2.32, 45.17], [-9.83, -0.66, 45.17], [-14.89, -0.5, 45.06], [-12.4, -2.35, 43.39], [-12.31, 1.19, 43.28], [-13.58, -0.47, 43.27], [-13.61, 3.06, 43.24], [-14.78, -0.61, 41.56], [-1.18, 4.91, 41.5], [-1.17, 1.23, 41.36], [-9.81, -0.62, 41.3], [-13.61, -0.63, 39.62], [-13.58, 3.22, 39.58], [-12.32, -2.5, 39.58], [-12.4, 1.34, 39.47], [-9.9, -0.49, 37.77], [-14.79, -0.67, 37.72], [-1.17, 1.37, 37.69], [-11.15, -2.45, 37.59], [-12.3, 1.31, 35.96], [-3.69, 3.05, 35.9], [-13.78, -0.43, 35.66], [-12.33, -2.28, 35.66], [-0.72, 1.1, 34.54], [-11.05, -2.37, 33.94], [-9.79, -0.67, 33.86], [-0.02, 3.05, 33.71], [-7.41, 1.32, 54.8], [-7.31, 4.81, 54.67], [-8.13, 3.06, 53.94], [-8.1, -0.61, 53.91], [-9.84, 3.13, 52.74], [-11.3, -2.36, 52.8], [-11.18, 1.24, 52.66], [-4.85, 3.08, 52.48], [-8.64, 3.07, 50.81], [-8.63, -0.48, 50.77], [-7.35, 1.18, 50.75], [-7.42, 5.04, 50.66], [-4.95, 3.18, 48.97], [-9.83, 3.03, 48.87], [-11.1, 1.37, 48.86], [-6.15, 1.22, 48.82], [-7.32, 4.92, 47.15], [-13.61, 3.07, 47.09], [-8.63, 3.07, 46.95], [-7.32, 1.23, 46.89], [-11.12, 1.22, 45.21], [-6.13, 1.37, 45.17], [-4.86, 3.03, 45.17], [-9.92, 3.18, 45.06], [-7.43, 1.34, 43.39], [-7.34, 4.88, 43.28], [-8.61, 3.22, 43.27], [-8.64, -0.63, 43.24], [-9.81, 3.08, 41.56], [-11.12, -2.47, 41.5], [-11.11, 1.23, 41.36], [-4.84, 3.07, 41.3], [-8.64, 3.06, 39.62], [-8.61, -0.47, 39.58], [-7.35, 1.19, 39.58], [-7.43, 5.03, 39.47], [-4.96, 3.18, 37.8], [-9.84, 3.05, 37.7], [-11.1, 1.38, 37.67], [-6.22, 1.21, 37.57], [-7.34, 4.92, 35.97], [-13.57, 3.23, 35.86], [-8.67, 3.06, 35.74], [-7.3, 1.26, 35.57], [-10.69, 1.3, 34.4], [-5.86, 1.28, 34.0], [-4.72, 3.03, 33.9], [-9.84, 3.27, 33.83], [-2.44, 5.01, 54.8], [-2.34, 1.12, 54.67], [-3.16, -0.63, 53.94], [-3.13, 3.07, 53.91], [-4.87, -0.55, 52.74], [-6.33, 1.33, 52.8], [-6.21, 4.93, 52.66], [-14.79, 3.08, 52.48], [-3.67, -0.62, 50.81], [-3.66, 3.21, 50.77], [-2.38, 4.87, 50.75], [-2.45, 1.35, 50.66], [-14.89, 3.18, 48.97], [-4.86, -0.66, 48.87], [-6.13, 5.06, 48.86], [-1.18, 4.9, 48.82], [-2.35, 1.23, 47.15], [-8.64, -0.62, 47.09], [-3.66, -0.62, 46.95], [-2.35, 4.92, 46.89], [-6.15, 4.91, 45.21], [-1.16, 5.06, 45.17], [-14.8, 3.03, 45.17], [-4.95, -0.5, 45.06], [-2.46, 5.03, 43.39], [-2.37, 1.19, 43.28], [-3.64, -0.47, 43.27], [-3.67, 3.06, 43.24], [-4.84, -0.61, 41.56], [-6.15, 1.22, 41.5], [-6.14, 4.91, 41.36], [-14.78, 3.07, 41.3], [-3.67, -0.63, 39.62], [-3.64, 3.22, 39.58], [-2.38, 4.88, 39.58], [-2.46, 1.34, 39.47], [-14.86, 3.2, 37.79], [-4.9, -0.64, 37.73], [-6.15, 5.06, 37.67], [-1.14, 4.92, 37.68], [-2.38, 1.19, 36.01], [-8.64, -0.57, 35.81], [-3.73, -0.65, 35.79], [-2.37, 4.91, 35.79], [-5.66, 4.98, 34.5], [-0.63, 4.79, 34.67], [-14.73, 2.86, 33.91], [-4.73, -0.49, 33.79]], "relaxed_positions_A": [[-12.78, 2.46, 6.64], [-10.64, 1.23, 8.33], [-12.78, 0.0, 10.34], [-12.78, 2.46, 12.0], [-10.65, 1.23, 13.69], [-10.65, 3.69, 15.7], [-12.78, 2.46, 17.4], [-10.65, 1.23, 20.35], [-12.78, 0.0, 22.05], [-12.78, 2.46, 24.06], [-10.65, 1.23, 25.75], [-10.65, 3.7, 27.36], [-12.73, 2.4, 29.35], [-10.66, 1.26, 31.1], [-8.52, 2.46, 6.64], [-6.38, 1.23, 8.33], [-8.52, 0.0, 10.34], [-8.52, 2.46, 12.0], [-6.39, 1.23, 13.69], [-6.39, 3.69, 15.7], [-8.52, 2.46, 17.4], [-6.39, 1.23, 20.35], [-8.52, 0.0, 22.05], [-8.52, 2.46, 24.06], [-6.39, 1.23, 25.75], [-6.37, 3.69, 27.4], [-8.54, 2.48, 29.36], [-6.48, 1.25, 31.07], [-10.65, -1.23, 6.64], [-8.51, 4.92, 8.33], [-10.65, 3.69, 10.34], [-10.65, -1.23, 12.0], [-8.52, 4.92, 13.69], [-8.52, 0.0, 15.7], [-10.65, -1.23, 17.4], [-8.52, 4.92, 20.35], [-10.65, 3.69, 22.05], [-10.65, -1.23, 24.06], [-8.52, 4.92, 25.75], [-8.54, -0.01, 27.42], [-10.62, -1.3, 29.74], [-8.35, 4.91, 31.16], [-4.26, 2.46, 6.64], [-2.12, 1.23, 8.33], [-4.26, 0.0, 10.34], [-4.26, 2.46, 12.0], [-2.13, 1.23, 13.69], [-2.13, 3.69, 15.7], [-4.26, 2.46, 17.4], [-2.13, 1.23, 20.35], [-4.26, 0.0, 22.05], [-4.26, 2.46, 24.06], [-2.13, 1.23, 25.75], [-2.06, 3.64, 27.5], [-4.31, 2.47, 29.46], [-2.17, 1.25, 31.16], [-6.39, -1.23, 6.64], [-4.25, 4.92, 8.33], [-6.39, 3.69, 10.34], [-6.39, -1.23, 12.0], [-4.26, 4.92, 13.69], [-4.26, 0.0, 15.7], [-6.39, -1.23, 17.4], [-4.26, 4.92, 20.35], [-6.39, 3.69, 22.05], [-6.39, -1.23, 24.06], [-4.26, 4.92, 25.75], [-4.25, 0.01, 27.36], [-6.41, -1.22, 29.36], [-4.22, 4.94, 31.04], [-14.91, -1.23, 6.64], [-12.77, -2.46, 8.33], [-14.91, -3.69, 10.34], [-14.91, -1.23, 12.0], [-12.78, -2.46, 13.69], [-12.78, 0.0, 15.7], [-14.91, -1.23, 17.4], [-12.78, -2.46, 20.35], [-14.91, -3.69, 22.05], [-14.91, -1.23, 24.06], [-12.78, -2.46, 25.75], [-12.77, 0.07, 27.49], [-0.12, 2.51, 29.43], [-12.48, -2.44, 31.69], [-2.13, 6.15, 6.64], [-14.9, 1.23, 8.33], [-2.13, 3.69, 10.34], [-2.13, 6.15, 12.0], [0.0, 4.92, 13.69], [0.0, 7.38, 15.7], [-2.13, 6.15, 17.4], [0.0, 4.92, 20.35], [-2.13, 3.69, 22.05], [-2.13, 6.15, 24.06], [0.0, 4.92, 25.75], [0.0, 7.39, 27.35], [-2.13, 6.23, 29.36], [-0.02, 4.96, 30.96], [-12.41, -2.36, 54.89], [-12.32, 1.12, 54.76], [-13.14, -0.63, 54.02], [-13.11, 3.08, 54.0], [-14.84, -0.55, 52.82], [-1.4, 5.03, 52.89], [-1.27, 1.25, 52.75], [-9.85, -0.6, 52.57], [-13.64, -0.61, 50.9], [-13.63, 3.22, 50.86], [-12.35, -2.5, 50.83], [-12.42, 1.35, 50.75], [-9.95, -0.5, 49.06], [-14.83, -0.65, 48.96], [-1.19, 1.38, 48.95], [-11.16, -2.47, 48.91], [-12.32, 1.24, 47.24], [-3.7, 3.08, 47.17], [-13.63, -0.61, 47.04], [-12.33, -2.45, 46.97], [-1.22, 1.23, 45.3], [-11.13, -2.31, 45.26], [-9.87, -0.65, 45.25], [-14.92, -0.5, 45.15], [-12.44, -2.34, 43.47], [-12.35, 1.2, 43.37], [-13.62, -0.46, 43.36], [-13.64, 3.07, 43.32], [-14.81, -0.61, 41.65], [-1.21, 4.92, 41.59], [-1.21, 1.23, 41.45], [-9.84, -0.61, 41.39], [-13.64, -0.62, 39.71], [-13.62, 3.23, 39.67], [-12.35, -2.49, 39.66], [-12.43, 1.35, 39.56], [-9.94, -0.49, 37.86], [-14.82, -0.65, 37.79], [-1.19, 1.38, 37.79], [-11.19, -2.45, 37.67], [-12.34, 1.31, 36.05], [-3.73, 3.01, 35.88], [-13.78, -0.44, 35.7], [-12.35, -2.28, 35.72], [-0.73, 1.1, 34.56], [-11.05, -2.36, 34.01], [-9.8, -0.65, 33.92], [-0.02, 3.07, 33.78], [-7.44, 1.33, 54.89], [-7.35, 4.81, 54.76], [-8.17, 3.06, 54.02], [-8.14, -0.61, 54.0], [-9.87, 3.14, 52.82], [-11.34, -2.35, 52.89], [-11.21, 1.25, 52.75], [-4.88, 3.09, 52.57], [-8.67, 3.08, 50.9], [-8.66, -0.47, 50.86], [-7.39, 1.19, 50.83], [-7.45, 5.04, 50.75], [-4.98, 3.19, 49.06], [-9.86, 3.04, 48.96], [-11.13, 1.38, 48.95], [-6.19, 1.22, 48.91], [-7.35, 4.93, 47.24], [-13.64, 3.08, 47.17], [-8.66, 3.08, 47.04], [-7.36, 1.24, 46.97], [-11.16, 1.23, 45.3], [-6.16, 1.38, 45.26], [-4.9, 3.04, 45.25], [-9.95, 3.19, 45.15], [-7.47, 1.34, 43.47], [-7.38, 4.89, 43.37], [-8.65, 3.23, 43.36], [-8.67, -0.62, 43.32], [-9.84, 3.08, 41.65], [-11.15, -2.46, 41.59], [-11.15, 1.23, 41.45], [-4.87, 3.08, 41.39], [-8.67, 3.07, 39.71], [-8.65, -0.46, 39.67], [-7.38, 1.2, 39.66], [-7.46, 5.04, 39.56], [-4.97, 3.19, 37.88], [-9.88, 3.06, 37.78], [-11.14, 1.39, 37.77], [-6.19, 1.22, 37.71], [-7.36, 4.92, 36.05], [-13.61, 3.23, 35.91], [-8.73, 3.11, 35.8], [-7.38, 1.27, 35.78], [-10.7, 1.31, 34.51], [-5.62, 1.24, 34.67], [-4.82, 2.99, 33.89], [-9.86, 3.27, 33.87], [-2.48, 5.02, 54.89], [-2.38, 1.12, 54.76], [-3.2, -0.63, 54.02], [-3.17, 3.08, 54.0], [-4.9, -0.55, 52.82], [-6.37, 1.34, 52.89], [-6.24, 4.94, 52.75], [-14.82, 3.09, 52.57], [-3.7, -0.61, 50.9], [-3.7, 3.22, 50.86], [-2.42, 4.88, 50.83], [-2.48, 1.35, 50.75], [-14.92, 3.19, 49.06], [-4.89, -0.65, 48.96], [-6.16, 5.07, 48.95], [-1.22, 4.91, 48.91], [-2.38, 1.24, 47.24], [-8.67, -0.61, 47.17], [-3.69, -0.61, 47.04], [-2.39, 4.92, 46.97], [-6.19, 4.91, 45.3], [-1.19, 5.07, 45.26], [-14.84, 3.04, 45.25], [-4.98, -0.5, 45.15], [-2.5, 5.03, 43.47], [-2.41, 1.2, 43.37], [-3.68, -0.46, 43.36], [-3.7, 3.07, 43.32], [-4.87, -0.61, 41.65], [-6.18, 1.23, 41.59], [-6.18, 4.92, 41.45], [-14.81, 3.08, 41.39], [-3.7, -0.62, 39.71], [-3.68, 3.23, 39.67], [-2.41, 4.89, 39.66], [-2.5, 1.35, 39.56], [-14.9, 3.2, 37.87], [-4.9, -0.66, 37.8], [-6.18, 5.07, 37.77], [-1.21, 4.92, 37.72], [-2.37, 1.2, 36.07], [-8.68, -0.61, 35.89], [-3.81, -0.56, 35.78], [-2.45, 4.93, 35.83], [-5.67, 4.95, 34.58], [-0.67, 4.8, 34.75], [-14.76, 2.86, 33.95], [-4.87, -0.5, 33.79]], "largest_force_eV_per_A": 0.065}, "notes_on_the_results": {"warnings": ["Spin–orbit coupling may close or invert GeSb₂Te₄'s gap, so its edges may be out by a few tenths of an eV.", "The comparison with measurements had no search of the whole zone, and took every spin–orbit shift from r²SCAN, so it doesn't test how the edges of GeSb₂Te₄ are found here."]}, "run_times": ["structure search with the learned potential PET-MAD and D3 (242 atoms): 570 s on 16 vCPUs (AMD EPYC).", "r²SCAN+rVV10 potentials and edges of a bulk crystal in our DFT code, 2 runs (7 to 12 atoms): 11 to 18 s each on 16 vCPUs (AMD EPYC, Intel Xeon).", "HSE06 band edges of a bulk crystal in our DFT code, 2 runs (7 to 12 atoms): 19 to 31 s each on 16 vCPUs (AMD EPYC).", "r²SCAN+rVV10 relaxation of a slab in our DFT code, 3 runs (98 to 242 atoms): 153 to 1,389 s each on 16 vCPUs (AMD EPYC).", "r²SCAN+rVV10 single point of a slab in our DFT code (242 atoms): 372 s on 60 vCPUs (AMD EPYC).", "r²SCAN+rVV10 single point of a slab in our DFT code, 2 runs (98 to 144 atoms): 109 to 124 s each on 16 vCPUs (AMD EPYC).", "HSE06 band edges of GeSb₂Te₄, at listed points and over the zone, in our DFT code (7 atoms): 35 s on 16 vCPUs (Intel Xeon).", "HSE06 band edges of GeSb₂Te₄ over the zone, without and with spin–orbit coupling, each started from r²SCAN, in our DFT code (7 atoms): 131 s on 16 vCPUs (Intel Xeon).", "HSE06 band edges of Cu₂SiS₃, at listed points and over the zone, in our DFT code (12 atoms): 22 s on 16 vCPUs (AMD EPYC)."]}